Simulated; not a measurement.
{"subject": "Diffusion of Ag along the coincidence interface of Ir(111) with Ti-terminated TiN(111)", "series": ["Solutes and the host's own atoms diffusing along the coincidence interface of Ir(111) with Ti-terminated TiN(111), in which the moving element changes", "Diffusion of Ag along interfaces of Ir (fcc), in which the liner or cap changes"], "method": "Plane-wave PAW r²SCAN, at a cutoff of 570 eV, with no spin–orbit coupling, zero-point energy, tunnelling or entropy. The periodic cell has 187 sites and one defect, 10.9 Å from its images. Its size is fixed, as are the atoms at its second interface, 13.4 Å away through the Ir and 9.4 Å on the other side. The perfect crystal's cell has 108 sites, and meshes that are about as dense. A learned potential proposed the defect's forms and the hops between them, some of several atoms at once, from 4.5 Å into the Ir, where heights are negative, to 1.0 Å beyond the interface. The guest wasn't tried on the sites of the TiN or inside that, where it may lie lower. An optimiser of ours then relaxed on r²SCAN's forces the forms that might be lowest, and the forms and saddles of the lowest routes, aiming at 0.03 eV/Å, on 4 k-points and with a Gaussian smearing of 0.25 eV. Those runs had no spin. It passed by those of the host's hops that the potential, corrected by the case's DFT results, put about 0.3 eV or more under their route's top. Hops in which atoms pass from site to site in a ring round the cell were left out. Each relaxed hop was traced from end to end, in steps that move no atom by more than about 1 Å, so a short one may have no points but its ends and its top. No frequencies were calculated. Each energy is a single point on 25 k-points, with a search for lower electronic states, extrapolated from a smearing of 0.15 eV. There the program solves a few k-points and interpolates to the rest, and the search's trials take a coarser mesh. The other methods are such single points on r²SCAN's deciding structures, on 25 k-points, scaled to their own volume of Ir: PBEsol (480 eV, lengths × 0.9959) and RPBE (480 eV, lengths × 1.011). Lengths, charges and moments are r²SCAN's. A route is a chain of hops that carries Ag on without end, at least partly along the named direction, and its migration barrier is its highest point over that defect's lowest form. A guest and its vacancy or extra atom travel together, within about half the cell's width, so routes on which they part are left out. Each activation energy counts from the lowest state in its own cell, so where the interface binds the mover it can have a higher one than the crystal and still carry more. An activation energy adds the cost of forming that defect from the lowest state of Ag in the same cell, with the host's atoms taken from or given to the perfect crystal.", "known_errors": "In random cases without a gap, a second search, twice as hard and on another potential, changed the easiest direction's value by 0.03 eV on average (2% of the mean value), and by over 0.1 eV in 4 of 32, and the other direction's by 0.02 eV on average (1% of the mean value), and by over 0.1 eV in 3 of 32. In tests, mostly of metals' grain boundaries, a new search in a cell of about twice the area changed the easiest direction's value by 0.15 eV on average (8% of the mean value), and by over 0.1 eV in 7 of 12, and the other direction's by 0.13 eV on average (6% of the mean value), and by over 0.1 eV in 3 of 11. One ordered boundary or interface at 0 K isn't a real one, which is more disordered and has many routes.", "lab_check": "This sort missed its lab check, of activation energies along wires' interfaces. Differences between liners or caps were off by 0.39 eV, or 128% of their measured size. Real liners and caps are often amorphous, and ours are crystals.", "clean_interface": {"method": "r²SCAN", "surface_cells_of_wire_and_partner": [16, 13], "angle_between_their_shortest_lattice_vectors_deg": 13.9, "wire_strain_percent": 0, "partner_principal_strains_percent": [0.8, 0.8], "wire_thickness_A": 13.4, "partner_thickness_A": 9.4, "wire_atoms_in_a_full_layer": 16, "wire_atoms_added_at_the_interface": 0, "wires_outer_layers": [{"atoms": 16, "spacing_from_the_partners_first_layer_A": 2.2}], "pairs_across_the_interface": {"Ir-N": {"shortest_A": 3.36}, "Ir-Ti": {"shortest_A": 2.41, "within_3.61_A": {"pairs_per_nm2": 46.9, "mean_A": 2.88}}}, "work_of_separation_J_m2": 5.85, "work_of_parting_one_layer_within_the_wire_J_m2": 3.65, "found_by": "learned potentials' searches over translations and the number of the wire's atoms, with the lowest forms relaxed in r²SCAN. The orientation and termination were chosen, and the interface was kept sharp."}, "doubts": ["Some of these results are doubtful; see the notes after them."], "in_the_perfect_crystal": [{"defect": "Ag on a site", "searched": {"PET-MAD": {"starts": 5, "forms": 1}, "r²SCAN": {"forms": 1}}, "forms": [{"form": "A", "Ag": {"neighbours_A": {"Ir": [2.76, 2.76, 2.76, 2.76, 2.76, 2.76, 2.76, 2.76, 2.76, 2.76, 2.76, 2.76]}, "next_atom_beyond_those_A": 3.83, "Voronoi_volume_A3": 14.8, "from_the_nearest_Ir_site_A": 0.0, "Bader_charge_e": 0.2}, "over_the_lowest_form_eV": {"r²SCAN": 0.0}}], "lowest_form_over_the_lowest_state_of_Ag_here_eV": {"r²SCAN": 0.0, "PBEsol": 0.0, "RPBE": 0.0}}, {"defect": "Ag in place of Ir, with one Ir vacancy", "searched": {"PET-MAD": {"starts": 20, "forms": 4, "paths": 9}, "r²SCAN": {"forms": 3, "paths": 2, "further_tops_looked_at": 1}}, "forms": [{"form": "A", "Ag": {"neighbours_A": {"Ir": [2.71, 2.71, 2.71, 2.71, 2.75, 2.75, 2.81, 2.81, 2.81, 2.81, 2.88]}, "next_atom_beyond_those_A": 3.7, "Voronoi_volume_A3": 16.3, "from_the_nearest_Ir_site_A": 0.14, "Bader_charge_e": 0.2}, "emptiest_Ir_site_before_it_was_emptied": {"neighbours_A": {"Ir": [2.72, 2.72, 2.72, 2.72, 2.72, 2.72, 2.72, 2.72, 2.72, 2.72, 2.72, 2.72]}, "next_atom_beyond_those_A": 3.84, "Voronoi_volume_A3": 14.2}, "nearest_atom_to_that_site_now_A": 2.57, "Ag_to_that_A": 2.57, "over_the_lowest_form_eV": {"r²SCAN": 0.0}}, {"form": "B", "Ag": {"neighbours_A": {"Ir": [2.75, 2.75, 2.75, 2.76, 2.76, 2.76, 2.76, 2.77, 2.77, 2.77, 2.77, 2.77]}, "next_atom_beyond_those_A": 3.82, "Voronoi_volume_A3": 14.9, "from_the_nearest_Ir_site_A": 0.01, "Bader_charge_e": 0.2}, "emptiest_Ir_site_before_it_was_emptied": {"neighbours_A": {"Ir": [2.72, 2.72, 2.72, 2.72, 2.72, 2.72, 2.72, 2.72, 2.72, 2.72, 2.72, 2.72]}, "next_atom_beyond_those_A": 3.84, "Voronoi_volume_A3": 14.2}, "nearest_atom_to_that_site_now_A": 2.64, "Ag_to_that_A": 4.7, "over_the_lowest_form_eV": {"r²SCAN": 0.16}}], "lowest_form_over_the_lowest_state_of_Ag_here_eV": {"r²SCAN": 1.46, "PBEsol": 1.69, "RPBE": 1.36}, "main_hops": [{"hop": 1, "between_forms": ["A", "A"], "atoms_that_move_A": [["Ag", 2.43]], "Ag_at_the_top": {"neighbours_A": {"Ir": [2.52, 2.52, 2.52, 2.52, 3.0, 3.0, 3.0, 3.0]}, "next_atom_beyond_those_A": 3.57, "Voronoi_volume_A3": 18.4, "Bader_charge_e": 0.22}, "top_over_its_two_ends_eV": {"r²SCAN": [1.09, 1.09]}, "top_over_the_lowest_form_eV": {"r²SCAN": 1.09}}, {"hop": 2, "between_forms": ["A", "B"], "atoms_that_move_A": [["Ir", 2.6]], "Ir_at_the_top": {"neighbours_A": {"Ir": [2.47, 2.49, 2.49, 2.5, 2.87, 2.93, 2.94, 2.94]}, "next_atom_beyond_those_A": 3.47, "Voronoi_volume_A3": 17.7, "Bader_charge_e": 0.08}, "top_over_its_two_ends_eV": {"r²SCAN": [2.58, 2.42]}, "top_over_the_lowest_form_eV": {"r²SCAN": 2.58}}], "lowest_route_in_any_direction": {"hops_in_a_repeat": 7, "repeat_A": 2.72, "highest_hop": 2, "migration_barrier_eV": {"r²SCAN": 2.58, "PBEsol": 2.72, "RPBE": 2.42}}}, {"defect": "Ag as an interstitial, or on a site beside an interstitial Ir atom", "not_calculated": "The learned potential put this defect's forms, and any routes that it found, over 1 eV above another's."}], "at_the_interface": [{"defect": "Ag on a site", "searched": {"PET-MAD": {"starts": 28, "forms": 12}, "r²SCAN": {"forms": 7}}, "forms": [{"form": "A", "Ag": {"height_A": -3.29, "neighbours_A": {"Ir": [2.75, 2.75, 2.76, 2.76, 2.79, 2.8, 2.8, 2.8, 2.8, 2.81, 2.82, 2.85]}, "next_atom_beyond_those_A": 3.78, "Voronoi_volume_A3": 15.4, "from_the_nearest_Ir_site_A": 0.06, "Bader_charge_e": 0.19}, "over_the_lowest_form_eV": {"r²SCAN": 0.0}}, {"form": "B", "Ag": {"height_A": -3.29, "neighbours_A": {"Ir": [2.74, 2.75, 2.75, 2.76, 2.77, 2.78, 2.79, 2.79, 2.8, 2.82, 2.83, 2.84]}, "next_atom_beyond_those_A": 3.73, "Voronoi_volume_A3": 15.3, "from_the_nearest_Ir_site_A": 0.06, "Bader_charge_e": 0.19}, "over_the_lowest_form_eV": {"r²SCAN": 0.03}}, {"form": "C", "Ag": {"height_A": -3.36, "neighbours_A": {"Ir": [2.69, 2.72, 2.72, 2.75, 2.77, 2.78, 2.78, 2.78, 2.79, 2.8, 2.81, 2.86]}, "next_atom_beyond_those_A": 3.78, "Voronoi_volume_A3": 15.0, "from_the_nearest_Ir_site_A": 0.04, "Bader_charge_e": 0.19}, "over_the_lowest_form_eV": {"r²SCAN": 0.09}}], "lowest_form_over_the_lowest_state_of_Ag_here_eV": {"r²SCAN": 0.0, "PBEsol": 0.0, "RPBE": 0.0}}, {"defect": "Ag in place of Ir, with one Ir vacancy", "searched": {"PET-MAD": {"starts": 292, "forms": 283, "paths": 822}, "r²SCAN": {"forms": 38, "paths": 18, "further_tops_looked_at": 14}}, "forms": [{"form": "A", "Ag": {"height_A": -3.25, "neighbours_A": {"Ir": [2.69, 2.71, 2.72, 2.74, 2.76, 2.79, 2.79, 2.8, 2.82, 2.84, 2.86]}, "next_atom_beyond_those_A": 3.62, "Voronoi_volume_A3": 16.3, "from_the_nearest_Ir_site_A": 0.13, "Bader_charge_e": 0.19}, "emptiest_Ir_site_before_it_was_emptied": {"height_A": -1.22, "neighbours_A": {"Ti": [2.41], "Ir": [2.67, 2.67, 2.67, 2.69, 2.69, 2.7, 2.72, 2.73, 2.74]}, "next_atom_beyond_those_A": 3.47, "Voronoi_volume_A3": 14.5}, "nearest_atom_to_that_site_now_A": 2.16, "Ag_to_that_A": 2.59, "over_the_lowest_form_eV": {"r²SCAN": 0.0}}, {"form": "B", "Ag": {"height_A": -3.3, "neighbours_A": {"Ir": [2.74, 2.75, 2.76, 2.77, 2.78, 2.8, 2.8, 2.81, 2.85, 2.89, 2.91]}, "next_atom_beyond_those_A": 3.63, "Voronoi_volume_A3": 17.0, "from_the_nearest_Ir_site_A": 0.17, "Bader_charge_e": 0.19}, "emptiest_Ir_site_before_it_was_emptied": {"height_A": -3.39, "neighbours_A": {"Ir": [2.67, 2.68, 2.69, 2.7, 2.71, 2.71, 2.72, 2.74, 2.74, 2.74, 2.78, 2.8]}, "next_atom_beyond_those_A": 3.8, "Voronoi_volume_A3": 14.3}, "nearest_atom_to_that_site_now_A": 2.48, "Ag_to_that_A": 2.53, "over_the_lowest_form_eV": {"r²SCAN": 0.02}}, {"form": "C", "Ag": {"height_A": -3.37, "neighbours_A": {"Ir": [2.65, 2.72, 2.74, 2.75, 2.76, 2.77, 2.77, 2.81, 2.83, 2.83, 2.86]}, "next_atom_beyond_those_A": 3.65, "Voronoi_volume_A3": 16.2, "from_the_nearest_Ir_site_A": 0.07, "Bader_charge_e": 0.19}, "emptiest_Ir_site_before_it_was_emptied": {"height_A": -3.42, "neighbours_A": {"Ir": [2.68, 2.68, 2.68, 2.69, 2.69, 2.69, 2.72, 2.72, 2.72, 2.74, 2.74, 2.74]}, "next_atom_beyond_those_A": 3.82, "Voronoi_volume_A3": 14.0}, "nearest_atom_to_that_site_now_A": 2.52, "Ag_to_that_A": 2.68, "over_the_lowest_form_eV": {"r²SCAN": 0.02}}, {"form": "D", "Ag": {"height_A": -3.29, "neighbours_A": {"Ir": [2.75, 2.76, 2.77, 2.77, 2.78, 2.79, 2.79, 2.79, 2.8, 2.8, 2.81, 2.82]}, "next_atom_beyond_those_A": 3.79, "Voronoi_volume_A3": 15.3, "from_the_nearest_Ir_site_A": 0.08, "Bader_charge_e": 0.19}, "emptiest_Ir_site_before_it_was_emptied": {"height_A": -1.22, "neighbours_A": {"Ti": [2.41], "Ir": [2.67, 2.67, 2.67, 2.69, 2.69, 2.7, 2.72, 2.73, 2.74]}, "next_atom_beyond_those_A": 3.47, "Voronoi_volume_A3": 14.5}, "nearest_atom_to_that_site_now_A": 2.16, "Ag_to_that_A": 4.55, "over_the_lowest_form_eV": {"r²SCAN": 0.05}}, {"form": "E", "Ag": {"height_A": -3.29, "neighbours_A": {"Ir": [2.73, 2.74, 2.74, 2.75, 2.8, 2.8, 2.82, 2.84, 2.85, 2.87, 2.88]}, "next_atom_beyond_those_A": 3.74, "Voronoi_volume_A3": 17.0, "from_the_nearest_Ir_site_A": 0.16, "Bader_charge_e": 0.2}, "emptiest_Ir_site_before_it_was_emptied": {"height_A": -3.36, "neighbours_A": {"Ir": [2.69, 2.7, 2.7, 2.7, 2.7, 2.72, 2.72, 2.73, 2.74, 2.75, 2.79, 2.8]}, "next_atom_beyond_those_A": 3.83, "Voronoi_volume_A3": 14.3}, "nearest_atom_to_that_site_now_A": 2.55, "Ag_to_that_A": 2.55, "over_the_lowest_form_eV": {"r²SCAN": 0.19}}, {"form": "F", "Ag": {"height_A": -3.29, "neighbours_A": {"Ir": [2.74, 2.75, 2.75, 2.76, 2.77, 2.78, 2.79, 2.79, 2.8, 2.82, 2.83, 2.84]}, "next_atom_beyond_those_A": 3.72, "Voronoi_volume_A3": 15.3, "from_the_nearest_Ir_site_A": 0.06, "Bader_charge_e": 0.19}, "emptiest_Ir_site_before_it_was_emptied": {"height_A": -3.38, "neighbours_A": {"Ir": [2.69, 2.7, 2.7, 2.71, 2.71, 2.72, 2.72, 2.72, 2.74, 2.75, 2.75, 2.76]}, "next_atom_beyond_those_A": 3.77, "Voronoi_volume_A3": 14.3}, "nearest_atom_to_that_site_now_A": 2.56, "Ag_to_that_A": 4.65, "over_the_lowest_form_eV": {"r²SCAN": 0.29}}, {"form": "G", "Ag": {"height_A": -3.46, "neighbours_A": {"Ir": [2.65, 2.68, 2.69, 2.71, 2.74, 2.75, 2.75, 2.75, 2.82, 2.83, 2.87]}, "next_atom_beyond_those_A": 3.67, "Voronoi_volume_A3": 15.8, "from_the_nearest_Ir_site_A": 0.13, "Bader_charge_e": 0.19}, "emptiest_Ir_site_before_it_was_emptied": {"height_A": -3.39, "neighbours_A": {"Ir": [2.67, 2.68, 2.69, 2.7, 2.71, 2.71, 2.72, 2.74, 2.74, 2.74, 2.78, 2.8]}, "next_atom_beyond_those_A": 3.8, "Voronoi_volume_A3": 14.3}, "nearest_atom_to_that_site_now_A": 2.56, "Ag_to_that_A": 2.62, "over_the_lowest_form_eV": {"r²SCAN": 0.33}}], "lowest_form_over_the_lowest_state_of_Ag_here_eV": {"r²SCAN": 1.21, "PBEsol": 1.33, "RPBE": 1.12}, "main_hops": [{"hop": 1, "between_forms": ["C", "G"], "atoms_that_move_A": [["Ag", 2.56]], "Ag_at_the_top": {"height_A": -3.37, "neighbours_A": {"Ir": [2.52, 2.55, 2.56, 2.57, 2.81, 2.98, 2.99, 3.11]}, "next_atom_beyond_those_A": 3.33, "Voronoi_volume_A3": 18.4, "Bader_charge_e": 0.23}, "top_over_its_two_ends_eV": {"r²SCAN": [1.34, 1.03]}, "top_over_the_lowest_form_eV": {"r²SCAN": 1.36}}, {"hop": 2, "between_forms": ["one that isn't listed", "one that isn't listed"], "atoms_that_move_A": [["Ir", 2.6]], "Ir_at_the_top": {"height_A": -3.3, "neighbours_A": {"Ir": [2.5, 2.5, 2.54, 2.57, 2.7, 2.91, 2.94, 3.0]}, "next_atom_beyond_those_A": 3.4, "Voronoi_volume_A3": 17.8, "Bader_charge_e": 0.03}, "top_over_the_lowest_form_eV": {"r²SCAN": 2.39}}, {"hop": 3, "between_forms": ["one that isn't listed", "one that isn't listed"], "atoms_that_move_A": [["Ir", 2.79]], "Ir_at_the_top": {"height_A": -2.32, "neighbours_A": {"Ir": [2.54, 2.55, 2.55, 2.55, 2.74, 2.77], "Ag": [2.83]}, "next_atom_beyond_those_A": 3.15, "Voronoi_volume_A3": 17.6, "Bader_charge_e": -0.05}, "top_over_the_lowest_form_eV": {"r²SCAN": 2.39}}, {"hop": 4, "between_forms": ["F", "E"], "atoms_that_move_A": [["Ir", 2.62]], "Ir_at_the_top": {"height_A": -3.34, "neighbours_A": {"Ir": [2.49, 2.5, 2.55, 2.58, 2.7, 2.91, 2.94, 3.1]}, "next_atom_beyond_those_A": 3.44, "Voronoi_volume_A3": 17.9, "Bader_charge_e": 0.03}, "top_over_its_two_ends_eV": {"r²SCAN": [2.16, 2.25]}, "top_over_the_lowest_form_eV": {"r²SCAN": 2.45}}], "lowest_route_along_[-101]": {"hops_in_a_repeat": 35, "repeat_A": {"[-101]": 5.44, "[1-21]": 9.42}, "highest_hop": 4, "migration_barrier_eV": {"r²SCAN": 2.45, "PBEsol": 2.71, "RPBE": 2.29}}, "lowest_route_along_[1-21]": {"hops_in_a_repeat": 35, "repeat_A": {"[-101]": 5.44, "[1-21]": 9.42}, "highest_hop": 4, "migration_barrier_eV": {"r²SCAN": 2.45, "PBEsol": 2.71, "RPBE": 2.29}}}, {"defect": "Ag as an interstitial, or on a site beside an interstitial Ir atom", "not_calculated": "The learned potential put this defect's forms, and any routes that it found, over 1 eV above another's."}], "result": {"in the perfect crystal": {"carried_in_r²SCAN_by": "Ag in place of Ir, with one Ir vacancy", "activation_energy_eV": {"r²SCAN": 4.04, "PBEsol": 4.41, "RPBE": 3.78}}, "along [-101]": {"carried_in_r²SCAN_by": "Ag in place of Ir, with one Ir vacancy", "activation_energy_eV": {"r²SCAN": 3.66, "PBEsol": 4.04, "RPBE": 3.42}}, "along [1-21]": {"carried_in_r²SCAN_by": "Ag in place of Ir, with one Ir vacancy", "activation_energy_eV": {"r²SCAN": 3.66, "PBEsol": 4.04, "RPBE": 3.42}}, "segregation_energy_eV_negative_if_bound": {"r²SCAN": -0.42, "PBEsol": -0.36, "RPBE": -0.38}, "easiest_top_over_the_lowest_state_in_the_perfect_crystal_eV": {"r²SCAN": 3.24, "PBEsol": 3.69, "RPBE": 3.04}, "easiest_direction_less_the_perfect_crystal_eV": {"r²SCAN": -0.38, "PBEsol": -0.37, "RPBE": -0.36}, "agreement": "The methods agree on the sign. In r²SCAN, PBEsol and RPBE the activation energy is lower along the interface. They span 0.02 eV, or 5% of the largest.", "with_the_segregation_energy_counted": {"about": "That difference plus the segregation energy is the change in the activation energy of the flux of Ag, while it's dilute and in equilibrium with the perfect crystal. A strongly bound one soon fills its sites, and then gains less.", "easiest_direction_less_the_perfect_crystal_eV": {"r²SCAN": -0.8, "PBEsol": -0.72, "RPBE": -0.74}, "agreement": "The methods agree on the sign. In r²SCAN, PBEsol and RPBE that flux has a lower activation energy along the interface. They span 0.08 eV, or 10% of the largest."}, "log10_rates": {"about": "The common logarithm of (kT/h) exp(−E/kT), per second, with that activation energy as E. The prefactor is assumed, and entropies and correlation are left out, so it may be off by a few powers of ten.", "at_100_C": {"easiest direction": {"r²SCAN": -36.5, "PBEsol": -41.7, "RPBE": -33.3, "spread": 8.4}, "perfect crystal": {"r²SCAN": -41.7, "PBEsol": -46.7, "RPBE": -38.2, "spread": 8.5}}, "at_400_C": {"easiest direction": {"r²SCAN": -14.3, "PBEsol": -17.1, "RPBE": -12.5, "spread": 4.6}, "perfect crystal": {"r²SCAN": -17.1, "PBEsol": -19.9, "RPBE": -15.2, "spread": 4.7}}}}, "structures": {"of": "Ag in place of Ir, with one Ir vacancy, at the interface, relaxed in r²SCAN", "cell_A": [[10.8748, 0.0, 0.0], [-5.4374, 9.4178, 0.0], [5.4374, -3.1393, 22.7769]], "interface_at_z_A": 11.39, "symbols": "N N N N N N N N N N N N N Ti Ti Ti Ti Ti Ti Ti Ti Ti Ti Ti Ti Ti Ir Ir Ir Ir Ir Ir Ir Ir Ir Ir Ir Ir Ir Ir Ir Ir Ti Ti Ti Ti Ti Ti Ti Ti Ti Ti Ti Ti Ti N N N N N N N N N N N N N Ti Ti Ti Ti Ti Ti Ti Ti Ti Ti Ti Ti Ti N N N N N N N N N N N N N Ti Ti Ti Ti Ti Ti Ti Ti Ti Ti Ti Ti Ti Ir Ir Ir Ir Ir Ir Ir Ir Ir Ir Ir Ir Ir Ir Ir Ir Ir Ir Ir Ir Ir Ir Ir Ir Ir Ir Ir Ir Ir Ir Ir Ir Ir Ir Ir Ir Ir Ir Ir Ir Ir Ir Ir Ir Ir Ir Ir Ir Ir Ir Ir Ir Ir Ir Ir Ir Ir Ir Ir Ir Ir Ir Ir Ir Ir Ir Ir Ir Ir Ir Ir Ir Ir Ir Ir Ir Ir Ir Ag", "lowest_form_A": [[10.06, 3.41, 18.51], [12.15, 1.18, 18.54], [2.07, 4.09, 18.52], [14.24, -1.0, 18.51], [4.22, 1.89, 18.58], [4.96, 4.81, 18.58], [-0.0, 6.28, 18.48], [6.3, -0.26, 18.52], [7.12, 2.71, 18.58], [7.94, 5.58, 18.52], [8.32, -2.42, 18.51], [9.21, 0.51, 18.54], [11.26, -1.7, 18.54], [8.82, 2.23, 19.69], [10.87, -0.0, 19.68], [11.68, 2.86, 19.7], [12.95, -2.13, 19.7], [2.96, 0.66, 19.69], [3.66, 3.53, 19.69], [9.62, 5.13, 19.69], [5.07, -1.48, 19.69], [5.98, 1.4, 19.69], [6.66, 4.48, 19.69], [1.62, 5.77, 19.69], [8.0, -0.73, 19.7], [4.53, 6.53, 19.69], [-0.0, 6.28, 21.84], [4.01, -0.76, 21.88], [2.68, 1.65, 21.89], [1.41, 3.98, 21.88], [2.77, 6.32, 21.88], [6.72, -0.77, 21.88], [5.36, 1.6, 22.01], [4.14, 3.97, 22.01], [5.53, 6.27, 21.89], [9.54, -0.8, 21.83], [8.1, 1.49, 21.89], [6.81, 3.85, 22.01], [8.18, 6.21, 21.88], [12.23, -0.75, 21.83], [10.84, 1.55, 21.83], [9.53, 3.86, 21.88], [7.53, 7.16, 12.48], [9.69, 4.95, 12.48], [4.94, -1.44, 12.24], [0.91, 2.87, 12.5], [1.82, 5.86, 12.5], [7.95, -0.66, 12.5], [2.89, 0.69, 12.5], [3.83, 3.63, 12.49], [4.66, 6.53, 12.49], [10.89, -0.01, 12.52], [5.81, 1.45, 12.48], [6.71, 4.28, 12.5], [8.82, 2.13, 12.49], [-1.64, 6.72, 13.57], [0.5, 4.59, 13.61], [1.25, 7.51, 13.57], [2.56, 2.39, 13.67], [3.4, 5.31, 13.68], [9.62, -1.2, 13.65], [4.6, 0.2, 13.62], [5.45, 3.12, 13.7], [6.28, 5.99, 13.68], [12.55, -0.54, 13.65], [7.52, 0.99, 13.67], [8.39, 3.84, 13.66], [10.5, 1.69, 13.65], [7.96, 5.53, 14.84], [10.07, 3.37, 14.85], [0.03, 6.29, 14.78], [12.15, 1.19, 14.88], [2.12, 4.1, 14.85], [2.96, 7.01, 14.86], [3.37, -1.01, 14.81], [4.2, 1.91, 14.86], [5.03, 4.81, 14.86], [11.3, -1.71, 14.87], [6.27, -0.26, 14.81], [7.13, 2.66, 14.86], [9.22, 0.49, 14.87], [9.64, 5.07, 16.07], [11.74, 2.89, 16.09], [1.68, 5.8, 16.07], [2.95, 0.69, 16.09], [3.78, 3.6, 16.11], [4.6, 6.51, 16.1], [5.03, -1.46, 16.05], [5.87, 1.44, 16.1], [6.7, 4.34, 16.11], [12.98, -2.19, 16.08], [7.94, -0.72, 16.08], [8.8, 2.18, 16.1], [10.88, -0.01, 16.09], [8.37, 3.87, 17.34], [10.48, 1.69, 17.31], [0.43, 4.59, 17.32], [12.56, -0.5, 17.31], [2.52, 2.39, 17.33], [3.34, 5.3, 17.34], [9.2, 6.75, 17.32], [4.61, 0.23, 17.33], [5.44, 3.13, 17.38], [6.26, 6.04, 17.33], [6.69, -1.93, 17.32], [7.54, 0.97, 17.33], [9.61, -1.2, 17.32], [-4.1, 8.66, 1.38], [-0.04, 1.56, 1.4], [-1.42, 3.94, 1.42], [-2.74, 6.33, 1.4], [-1.36, 8.68, 1.41], [2.69, 1.58, 1.37], [1.3, 3.91, 1.41], [-0.02, 6.29, 1.44], [1.38, 8.62, 1.4], [5.44, 1.58, 1.37], [4.05, 3.91, 1.37], [2.72, 6.25, 1.41], [4.08, 8.63, 1.39], [8.14, 1.56, 1.38], [6.76, 3.95, 1.37], [5.43, 6.3, 1.37], [-2.74, 7.88, 3.6], [1.32, 0.81, 3.6], [-0.05, 3.15, 3.62], [-1.4, 5.51, 3.62], [-0.02, 7.87, 3.62], [4.05, 0.81, 3.6], [2.69, 3.15, 3.6], [1.34, 5.5, 3.62], [2.71, 7.85, 3.6], [6.77, 0.8, 3.6], [5.41, 3.15, 3.6], [4.06, 5.5, 3.6], [5.42, 7.86, 3.6], [9.48, 0.79, 3.61], [8.11, 3.15, 3.6], [6.77, 5.51, 3.6], [-1.4, 7.08, 5.79], [2.67, 0.02, 5.8], [1.32, 2.36, 5.82], [-0.05, 4.72, 5.81], [1.32, 7.09, 5.82], [5.42, 0.03, 5.81], [4.05, 2.35, 5.84], [2.68, 4.71, 5.82], [4.04, 7.08, 5.82], [8.12, 0.02, 5.83], [6.76, 2.37, 5.83], [5.39, 4.72, 5.82], [6.76, 7.1, 5.82], [10.84, 0.02, 5.82], [9.48, 2.37, 5.82], [8.11, 4.74, 5.82], [-0.02, 6.26, 7.99], [2.67, 1.62, 8.06], [1.29, 3.92, 8.02], [2.65, 6.26, 8.04], [6.83, -0.78, 8.05], [5.44, 1.64, 8.06], [4.04, 3.92, 8.04], [5.38, 6.29, 8.05], [9.48, -0.78, 8.05], [8.11, 1.6, 8.05], [6.74, 3.96, 8.04], [8.07, 6.3, 8.02], [12.16, -0.74, 8.04], [10.81, 1.59, 8.05], [9.43, 3.98, 8.02], [1.22, 5.52, 10.2], [4.08, 0.84, 10.38], [2.6, 3.16, 10.32], [3.95, 5.47, 10.31], [2.69, 7.8, 10.3], [6.78, 0.78, 10.29], [5.4, 3.18, 10.35], [6.72, 5.6, 10.33], [5.4, 7.9, 10.36], [9.46, 0.78, 10.36], [8.09, 3.24, 10.32], [-1.43, 5.66, 10.18], [-2.73, 7.97, 10.32], [1.3, 0.84, 10.34], [-0.14, 3.19, 10.31], [4.12, -0.77, 8.14]], "top_of_the_easiest_route_A": [[10.06, 3.41, 18.51], [12.15, 1.18, 18.54], [2.07, 4.09, 18.52], [14.24, -1.0, 18.51], [4.22, 1.89, 18.58], [4.96, 4.81, 18.58], [-0.0, 6.28, 18.48], [6.3, -0.26, 18.52], [7.12, 2.71, 18.58], [7.94, 5.58, 18.52], [8.32, -2.42, 18.51], [9.21, 0.51, 18.54], [11.26, -1.7, 18.54], [8.82, 2.23, 19.69], [10.87, -0.0, 19.68], [11.68, 2.86, 19.7], [12.95, -2.13, 19.7], [2.96, 0.66, 19.69], [3.66, 3.53, 19.69], [9.62, 5.13, 19.69], [5.07, -1.48, 19.69], [5.98, 1.4, 19.69], [6.66, 4.48, 19.69], [1.62, 5.77, 19.69], [8.0, -0.73, 19.7], [4.53, 6.53, 19.69], [-0.0, 6.28, 21.84], [4.01, -0.76, 21.88], [2.68, 1.65, 21.89], [1.41, 3.98, 21.88], [2.77, 6.32, 21.88], [6.72, -0.77, 21.88], [5.36, 1.6, 22.01], [4.14, 3.97, 22.01], [5.53, 6.27, 21.89], [9.54, -0.8, 21.83], [8.1, 1.49, 21.89], [6.81, 3.85, 22.01], [8.18, 6.21, 21.88], [12.23, -0.75, 21.83], [10.84, 1.55, 21.83], [9.53, 3.86, 21.88], [7.48, 7.2, 12.5], [9.59, 4.92, 12.49], [4.88, -1.42, 12.48], [0.9, 2.86, 12.5], [1.74, 5.85, 12.42], [7.9, -0.69, 12.43], [2.88, 0.73, 12.49], [3.82, 3.64, 12.54], [4.61, 6.59, 12.55], [10.88, 0.0, 12.51], [5.81, 1.46, 12.5], [6.67, 4.29, 12.49], [8.77, 2.11, 12.48], [-1.7, 6.7, 13.61], [0.45, 4.59, 13.58], [1.21, 7.5, 13.59], [2.54, 2.41, 13.69], [3.33, 5.33, 13.67], [9.58, -1.17, 13.66], [4.58, 0.24, 13.67], [5.44, 3.13, 13.71], [6.24, 6.01, 13.68], [12.53, -0.51, 13.66], [7.51, 0.97, 13.67], [8.34, 3.82, 13.68], [10.47, 1.69, 13.65], [7.93, 5.54, 14.85], [10.04, 3.37, 14.84], [-0.01, 6.26, 14.79], [12.14, 1.19, 14.88], [2.08, 4.11, 14.84], [2.9, 7.02, 14.85], [3.33, -0.98, 14.86], [4.18, 1.92, 14.88], [5.0, 4.83, 14.88], [11.28, -1.69, 14.89], [6.26, -0.25, 14.83], [7.1, 2.66, 14.86], [9.19, 0.49, 14.86], [9.62, 5.07, 16.07], [11.72, 2.89, 16.09], [1.66, 5.8, 16.07], [2.93, 0.7, 16.1], [3.76, 3.61, 16.11], [4.57, 6.52, 16.1], [5.01, -1.46, 16.07], [5.86, 1.44, 16.11], [6.68, 4.34, 16.11], [12.95, -2.19, 16.09], [7.93, -0.72, 16.08], [8.78, 2.18, 16.1], [10.87, 0.0, 16.1], [8.36, 3.87, 17.34], [10.47, 1.69, 17.32], [0.42, 4.59, 17.32], [12.54, -0.5, 17.32], [2.51, 2.4, 17.33], [3.33, 5.3, 17.34], [9.2, 6.75, 17.32], [4.61, 0.23, 17.34], [5.44, 3.14, 17.38], [6.25, 6.04, 17.33], [6.68, -1.93, 17.32], [7.54, 0.97, 17.33], [9.6, -1.2, 17.32], [-4.08, 8.65, 1.39], [-0.02, 1.56, 1.38], [-1.4, 3.93, 1.41], [-2.73, 6.33, 1.41], [-1.32, 8.68, 1.41], [2.71, 1.57, 1.36], [1.32, 3.9, 1.39], [0.0, 6.28, 1.44], [1.41, 8.62, 1.4], [5.48, 1.58, 1.36], [4.07, 3.9, 1.36], [2.74, 6.24, 1.4], [4.1, 8.62, 1.38], [8.17, 1.56, 1.37], [6.78, 3.94, 1.37], [5.44, 6.29, 1.37], [-2.71, 7.88, 3.6], [1.37, 0.79, 3.58], [-0.02, 3.14, 3.59], [-1.37, 5.51, 3.6], [0.02, 7.87, 3.61], [4.1, 0.81, 3.59], [2.73, 3.13, 3.57], [1.36, 5.5, 3.59], [2.76, 7.84, 3.61], [6.82, 0.79, 3.6], [5.46, 3.16, 3.6], [4.09, 5.48, 3.59], [5.45, 7.84, 3.61], [9.52, 0.78, 3.59], [8.14, 3.14, 3.6], [6.8, 5.51, 3.61], [-1.34, 7.1, 5.79], [2.75, 0.02, 5.8], [1.36, 2.35, 5.76], [-0.02, 4.73, 5.77], [1.38, 7.08, 5.79], [5.48, 0.03, 5.82], [4.12, 2.36, 5.77], [2.67, 4.66, 5.73], [4.06, 7.01, 5.9], [8.2, -0.01, 5.82], [6.8, 2.39, 5.84], [5.38, 4.72, 5.9], [6.82, 7.09, 5.82], [10.9, 0.0, 5.82], [9.52, 2.36, 5.8], [8.13, 4.74, 5.82], [0.06, 6.32, 7.94], [4.2, -0.75, 8.02], [1.21, 3.89, 7.92], [6.91, -0.78, 8.0], [5.58, 1.57, 8.04], [3.45, 5.1, 8.05], [5.6, 6.36, 8.08], [9.58, -0.78, 8.05], [8.2, 1.6, 8.04], [6.79, 3.94, 8.05], [8.23, 6.35, 8.02], [12.3, -0.74, 8.04], [10.86, 1.57, 8.02], [9.46, 3.97, 8.01], [1.56, 5.51, 9.94], [0.21, 7.81, 10.18], [4.27, 0.79, 10.38], [2.75, 3.18, 10.39], [4.24, 5.42, 10.49], [2.88, 7.74, 10.22], [6.96, 0.78, 10.32], [5.5, 3.12, 10.37], [6.93, 5.57, 10.31], [5.56, 7.88, 10.38], [9.61, 0.79, 10.34], [8.22, 3.23, 10.31], [-1.21, 5.59, 10.19], [-2.58, 7.96, 10.3], [1.4, 0.84, 10.42], [0.01, 3.17, 10.25], [2.85, 1.71, 8.09]]}, "notes_on_the_results": {"doubts": ["For Ag in place of Ir, with one Ir vacancy, at the interface: the host can rebuild around it into a structure that is 0.95 eV lower in r²SCAN, at the relaxations' settings. That was set aside, so its forms here are only metastable, and a route through rebuilt ones might have a lower top."]}, "run_times": ["search for forms and paths on the learned potential PET-MAD, 17 runs (107 to 187 atoms): 2 to 4,401 s each on 8 vCPUs (AMD EPYC, Intel Xeon).", "search for forms and paths on the learned potential PET-MAD, 2 runs (186 to 188 atoms): 5,963 to 9,388 s each on 16 vCPUs (Intel Xeon).", "force constants on the learned potential PET-MAD, from which DFT's optimiser starts, 21 runs (186 to 187 atoms): 60 to 311 s each on 8 vCPUs (AMD EPYC, Intel Xeon).", "r²SCAN relaxations of forms, paths and saddles in the DFT code, 23 runs (186 to 187 atoms): 20 to 235 s each on one H100.", "r²SCAN single point, with a search for lower electronic states, in the DFT code, 19 runs (107 to 187 atoms): 41 to 106 s each on one H100.", "PBEsol stresses of the perfect crystal, for its lattice, in the DFT code (1 atoms): 5 s on 16 vCPUs (AMD EPYC).", "PBEsol single point, with a search for lower electronic states, in the DFT code, 9 runs (107 to 187 atoms): 23 to 60 s each on one H100.", "RPBE stresses of the perfect crystal, for its lattice, in the DFT code (1 atoms): 5 s on 16 vCPUs (AMD EPYC).", "RPBE single point, with a search for lower electronic states, in the DFT code, 9 runs (107 to 187 atoms): 22 to 56 s each on one H100.", "r²SCAN single point, with a search for lower electronic states, in the DFT code, 2 runs (108 to 187 atoms): 49 to 126 s each on one H200.", "PBEsol single point, with a search for lower electronic states, in the DFT code, 2 runs (108 to 187 atoms): 20 to 70 s each on one H200.", "RPBE single point, with a search for lower electronic states, in the DFT code, 2 runs (108 to 187 atoms): 27 to 78 s each on one H200.", "r²SCAN relaxations of forms, paths and saddles in the DFT code, 5 runs (107 to 108 atoms): 437 to 1,102 s each on 8 vCPUs (AMD EPYC, AMD EPYC 9755, Intel Xeon)."]}